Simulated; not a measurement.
{"material": "P6₄22 TaSi₂(10-10) on F-43m BeTe(110)", "family": "metals on semiconductors and insulators", "design": {"substrate": "BeTe", "film": "TaSi2", "fit": 1}, "method": "One abrupt interface between two stoichiometric slabs in vacuum, at 0 K, with the film strained to the substrate. Indices are on the axes of each space group's standard setting. Each crystal was relaxed beforehand in r²SCAN+rVV10 in VASP. The learned potential PET-MAD ranked its faces and endings, and with D3 chose the arrangement, and but for magnetic metals and some other magnets set the film's thinning and inner displacements and each slab's far face, which DFT holds as they are. r²SCAN+rVV10 in our DFT code (PAW, 480 eV, dipole correction) relaxed up to 6 Å on each side of the interface, and the same atoms of each slab alone, for up to three pairs of endings. The values are those of the pair with the highest work of separation less the cost of its two cuts, which is the potential's less what the bare slabs gain in DFT. Band edges are those of the unstrained bulk crystals in HSE06, plus any spin–orbit shift from r²SCAN in VASP, lined up by the atoms' potentials in each slab's middle, and followed to the interface along any field there.", "check_against_measurements": {"summary": "The barriers were compared with published measurements on 249 pairs, whatever face was measured and with a pair's two barriers related by its measured gap, and were 0.45 eV off for electrons and 0.53 for holes (root mean square), with the largest misses on wide gaps. Their differences between two substrates under one metal beat predicting none, though for electrons only narrowly without the gaps of over 5 eV, but those between two metals on one substrate didn't: they were 0.44 eV off against 0.38, though 70% of those measured at 0.2 eV or more had the right sign. The works were compared with those of 62 pairs, mostly from liquid drops on ceramics or glass and then raised by 28% (the median by which the solid metals' calculated surface energies exceed their liquids' measured surface tensions), and were 0.76 J/m² too high on average, most of all on nitrides, SiC and diamond, and their differences were worse than predicting none (1.04 against 0.54 J/m²). The dipole is unchecked. Where two metals' barriers were calculated to differ by 0.65 eV or more, the measured difference was typically a third of that, so a ranking of metals is the calculation's, and may not hold in real contacts. The 25 electron barriers that were calculated at 0.6 eV or less, with 1.5 eV or more for holes, were 0.5 eV too low on average. About a fifth of the library was added after this comparison: most of its magnets, ordered alloys and semimetals, every crystal of over 24 atoms, and those with Pr, Nd or a noble gas. Eleven electron barriers with those metals, seven of them Cr's, were then 0.77 eV off, or 0.43 without Cr on BN, which was 2.2 eV too low. Three more were stopped unfinished.", "properties": {"electron barrier": {"bar": "missed, with an error in a change of substrate of 0.63 eV, against a bar of 0.40 and 1.31 for predicting no change", "least_change_taken_as_resolved": "0.65 eV"}, "hole barrier": {"bar": "missed, with an error in a change of substrate of 0.80 eV, against a bar of 0.40 and 1.71 for predicting no change", "least_change_taken_as_resolved": "0.8 eV"}}, "failed": {"a barrier's change between two metals on one substrate": "an error of 0.44 eV, against a bar of 0.40 and 0.38 for predicting no change", "work of separation": "an error in a change of 1.04 J/m², against a bar of 0.45 and 0.54 for predicting no change"}}, "known_limit": "Against measurements of liquid metals on crystals with a gap, this method's works of separation did worse than predicting no change. They are those of ideal, clean faces, and can be many times the measured ones, above all on diamond, SiC and nitrides. Our DFT code often warns that a k-mesh, which is shifted off Γ, lacks the crystal's symmetry. For 107 bulk crystals with that warning, the HSE06 gaps were within 0.1 eV of VASP's. Its effect on the slabs is untested.", "warnings": ["Nothing tests how far the two crystals would react in time, or whether this interface could be grown. Other faces, endings or oxygen contents can give very different values."], "substrate": {"formula": "BeTe", "space_group": "F-43m", "lattice_lengths_A": [5.645, 5.645, 5.645], "face": "(110)", "cells_in_the_ending": 1, "outer_planes_before_relaxing": "BeTe, BeTe at 2.0 Å", "on_the_relaxed_bare_face": "each element's outermost atom lies at a depth of 0.0 Å for Te and 0.6 Å for Be", "hse06_gap_eV": 2.38, "r2scan_rvv10_gap_without_spin_orbit_coupling_eV": 2.3, "spin_orbit_coupling_included": true, "bare_ionisation_energy_eV": 5.42, "bare_electron_affinity_eV": 3.03}, "film": {"formula": "TaSi2", "space_group": "P6_422", "lattice_lengths_A": [4.767, 4.767, 6.553], "face": "(10-10)", "cells_in_the_ending": 1, "outer_planes_before_relaxing": "Ta, Si₂ at 0.7 Å, Si at 1.3 Å, Ta₂ at 2.1 Å", "on_the_relaxed_bare_face": "each element's outermost atom lies at a depth of 0.0 Å for Ta and 0.4 Å for Si", "note": "The lattice lengths are the unstrained crystal's, and the bare levels the strained film's.", "bare_work_function_eV": 3.78}, "fit": "3 cells of TaSi₂(10-10) on 4 of BeTe(110), with [1-21-3] along [1-10], in 90.1 Å² and 161 atoms; the film is strained by −0.5% and −3.3% in the plane and +0.8% along its normal", "values": {"electron_barrier_eV": 1.34, "hole_barrier_eV": 1.05, "work_of_separation_J_per_m2": 1.17, "shortest_distance_across_A": 2.32, "interface_dipole_eV": -0.59}, "standard_errors": {}, "definitions": {"electron_barrier_eV": "The substrate's conduction edge less the Fermi level.", "hole_barrier_eV": "The Fermi level less the substrate's valence edge.", "work_of_separation_J_per_m2": "The energy to part the interface into two relaxed slabs, with the film still strained.", "shortest_distance_across_A": "The shortest distance between an atom of the substrate and one of the film.", "interface_dipole_eV": "How far joining raises the film's levels against the substrate's, from where a common vacuum level puts them."}, "search": ["the learned potential PET-MAD, with D3's dispersion, relaxed 32 placings of 2 pairs of endings, and has a work of separation of 1.22 J/m² for this one", "BeTe ends, before relaxing and in one cell of its face, in BeTe, BeTe at 2.0 Å", "TaSi₂ ends, before relaxing and in one cell of its face, in Ta, Si₂ at 0.7 Å, Si at 1.3 Å, Ta₂ at 2.1 Å", "TaSi₂ is chiral, and the search may have laid it in either hand"], "other_endings": ["in the same DFT with TaSi₂ ending in Si₂, Si at 0.7 Å, Ta₂ at 1.4 Å, Si at 2.2 Å, which ranks 0.32 J/m² behind: electron barrier 1.71 eV, hole barrier 0.67 eV, dipole −0.16 eV and work of separation 0.85 J/m², with a bare work function of 4.58 eV for TaSi₂ and Si–Be nearest across (its joined cell's furthest atom, of Si, moved 0.51 Å)"], "bonding": "shortest distance across 2.32 Å (Si–Be, the film's atom first); contacts within 1.17 times their covalent radii and 0.7 Å of both atoms' shortest: Si–Be 1.1 per nm² at 2.32 Å, Ta–Be 2.2 per nm² at 2.57–2.69 Å, Ta–Te 4.4 per nm² at 2.76–3.05 Å, Si–Te 2.2 per nm² at 2.86–2.87 Å", "structure": {"cell_A": [[7.983, 0.0, 0.0], [0.0, 11.29, 0.0], [0.0, 0.0, 44.8]], "symbols": "Be Te Be Te Be Te Be Te Be Te Be Te Be Te Be Te Be Te Be Te Be Te Be Te Be Te Be Te Be Te Be Te Be Te Be Te Be Te Be Te Be Te Be Te Be Te Be Te Be Te Be Te Be Te Be Te Be Te Be Te Be Te Be Te Be Te Be Te Be Te Be Te Be Te Be Te Be Te Be Te Si Si Si Ta Ta Si Si Si Ta Si Si Si Ta Ta Si Si Si Ta Si Si Si Ta Ta Si Si Si Ta Si Si Si Ta Ta Si Si Si Ta Si Si Si Ta Ta Si Si Si Ta Si Si Si Ta Ta Si Si Si Ta Si Si Si Ta Ta Si Si Si Ta Si Si Si Ta Ta Si Si Si Ta Si Si Si Ta Ta Si Si Si Ta", "substrate_atoms": 80, "positions_from_the_learned_potential_A": [[2.0, 2.41, 7.32], [0.01, 1.3, 6.68], [0.0, 0.01, 8.76], [2.0, 4.24, 8.84], [2.0, 2.81, 10.83], [0.0, 1.4, 10.81], [0.0, 0.0, 12.8], [2.0, 4.23, 12.8], [2.0, 2.82, 14.8], [0.0, 1.41, 14.8], [0.0, 0.0, 16.79], [2.0, 4.23, 16.79], [2.0, 2.82, 18.79], [0.0, 1.41, 18.79], [7.95, 11.28, 20.74], [2.02, 4.25, 20.75], [2.04, 2.77, 22.65], [7.98, 1.45, 22.67], [0.18, 0.06, 24.58], [1.88, 4.06, 24.64], [2.0, 8.06, 7.32], [0.01, 6.95, 6.68], [0.0, 5.66, 8.76], [2.0, 9.88, 8.84], [2.0, 8.46, 10.83], [0.0, 7.04, 10.81], [0.0, 5.64, 12.8], [2.0, 9.88, 12.8], [2.0, 8.47, 14.8], [0.0, 7.06, 14.8], [0.0, 5.64, 16.79], [2.0, 9.88, 16.79], [2.0, 8.47, 18.79], [0.0, 7.06, 18.79], [0.02, 5.67, 20.8], [1.97, 9.88, 20.79], [1.96, 8.48, 22.75], [7.98, 7.04, 22.9], [7.84, 5.52, 24.87], [2.44, 9.93, 24.76], [5.99, 2.41, 7.32], [4.0, 1.3, 6.68], [3.99, 0.01, 8.76], [5.99, 4.24, 8.84], [5.99, 2.81, 10.83], [3.99, 1.4, 10.81], [3.99, 0.0, 12.8], [5.99, 4.23, 12.8], [5.99, 2.82, 14.8], [3.99, 1.41, 14.8], [3.99, 0.0, 16.79], [5.99, 4.23, 16.79], [5.99, 2.82, 18.79], [3.99, 1.41, 18.79], [3.99, 11.27, 20.79], [6.0, 4.28, 20.74], [5.93, 2.83, 22.65], [4.03, 1.38, 22.8], [4.39, 0.32, 25.03], [5.78, 4.27, 24.57], [5.99, 8.06, 7.32], [4.0, 6.95, 6.68], [3.99, 5.66, 8.76], [5.99, 9.88, 8.84], [5.99, 8.46, 10.83], [3.99, 7.04, 10.81], [3.99, 5.64, 12.8], [5.99, 9.88, 12.8], [5.99, 8.47, 14.8], [3.99, 7.06, 14.8], [3.99, 5.64, 16.79], [5.99, 9.88, 16.79], [5.99, 8.47, 18.79], [3.99, 7.06, 18.79], [3.99, 5.66, 20.78], [5.98, 9.85, 20.78], [5.97, 8.43, 22.74], [3.93, 7.09, 22.82], [3.7, 5.66, 24.76], [6.24, 9.86, 24.71], [2.15, 9.2, 38.12], [3.17, 6.1, 38.12], [6.65, 7.65, 37.63], [1.09, 7.26, 36.89], [4.23, 8.03, 36.89], [5.32, 5.77, 36.28], [2.92, 6.15, 35.47], [2.39, 9.15, 35.47], [3.98, 3.88, 34.83], [1.11, 7.37, 34.18], [4.2, 7.93, 34.18], [5.32, 5.77, 33.55], [2.45, 9.2, 32.78], [2.86, 6.09, 32.79], [3.99, 3.89, 32.04], [4.24, 8.0, 31.38], [1.08, 7.29, 31.37], [5.32, 5.76, 30.73], [2.46, 9.25, 30.1], [2.87, 6.04, 30.07], [6.67, 7.65, 29.45], [1.13, 7.31, 28.68], [4.21, 7.95, 28.71], [5.36, 5.79, 27.85], [2.96, 6.11, 27.19], [2.43, 9.24, 27.43], [3.96, 3.89, 26.69], [4.82, 1.67, 38.12], [5.83, 9.86, 38.12], [1.33, 0.12, 37.63], [3.75, 11.03, 36.89], [6.89, 0.51, 36.89], [7.98, 9.53, 36.28], [5.58, 9.92, 35.47], [5.05, 1.62, 35.47], [6.65, 7.65, 34.83], [3.77, 11.13, 34.18], [6.86, 0.4, 34.18], [7.98, 9.53, 33.55], [5.11, 1.68, 32.78], [5.52, 9.85, 32.79], [6.65, 7.65, 32.05], [6.9, 0.49, 31.37], [3.73, 11.06, 31.39], [7.97, 9.53, 30.76], [5.09, 1.74, 30.06], [5.5, 9.81, 30.11], [1.3, 0.13, 29.49], [3.74, 11.11, 28.73], [6.84, 0.47, 28.69], [0.0, 9.53, 27.94], [5.53, 9.81, 27.49], [4.96, 1.55, 27.03], [6.69, 7.72, 26.76], [7.48, 5.43, 38.12], [0.51, 2.33, 38.12], [3.99, 3.88, 37.63], [6.41, 3.5, 36.89], [1.57, 4.27, 36.89], [2.66, 2.0, 36.28], [0.26, 2.39, 35.47], [7.71, 5.38, 35.47], [1.32, 0.12, 34.83], [6.43, 3.61, 34.18], [1.54, 4.16, 34.18], [2.66, 2.0, 33.55], [7.77, 5.44, 32.78], [0.2, 2.33, 32.79], [1.32, 0.13, 32.06], [1.57, 4.25, 31.35], [6.4, 3.53, 31.35], [2.65, 2.01, 30.75], [7.76, 5.48, 30.05], [0.2, 2.31, 30.05], [3.99, 3.89, 29.41], [6.43, 3.53, 28.62], [1.53, 4.25, 28.66], [2.62, 2.02, 27.86], [0.12, 2.26, 27.17], [7.82, 5.55, 27.18], [1.26, 0.12, 26.83]], "relaxed_positions_A": [[2.0, 2.41, 7.32], [0.01, 1.3, 6.68], [0.0, 0.01, 8.76], [2.0, 4.24, 8.84], [2.0, 2.81, 10.83], [0.0, 1.4, 10.81], [0.0, 0.0, 12.8], [2.0, 4.23, 12.8], [2.0, 2.82, 14.8], [0.0, 1.41, 14.8], [0.0, 0.0, 16.79], [2.0, 4.23, 16.79], [2.0, 2.82, 18.79], [0.0, 1.41, 18.79], [7.95, 11.28, 20.77], [2.01, 4.23, 20.77], [2.03, 2.76, 22.71], [7.96, 1.44, 22.72], [0.04, 0.21, 24.78], [1.89, 4.04, 24.72], [2.0, 8.06, 7.32], [0.01, 6.95, 6.68], [0.0, 5.66, 8.76], [2.0, 9.88, 8.84], [2.0, 8.46, 10.83], [0.0, 7.04, 10.81], [0.0, 5.64, 12.8], [2.0, 9.88, 12.8], [2.0, 8.47, 14.8], [0.0, 7.06, 14.8], [0.0, 5.64, 16.79], [2.0, 9.88, 16.79], [2.0, 8.47, 18.79], [0.0, 7.06, 18.79], [0.02, 5.66, 20.81], [1.97, 9.9, 20.77], [1.95, 8.49, 22.73], [7.98, 7.04, 22.88], [7.87, 5.58, 24.93], [2.3, 9.98, 24.75], [5.99, 2.41, 7.32], [4.0, 1.3, 6.68], [3.99, 0.01, 8.76], [5.99, 4.24, 8.84], [5.99, 2.81, 10.83], [3.99, 1.4, 10.81], [3.99, 0.0, 12.8], [5.99, 4.23, 12.8], [5.99, 2.82, 14.8], [3.99, 1.41, 14.8], [3.99, 0.0, 16.79], [5.99, 4.23, 16.79], [5.99, 2.82, 18.79], [3.99, 1.41, 18.79], [3.99, 11.28, 20.8], [5.99, 4.28, 20.75], [5.94, 2.85, 22.68], [4.04, 1.38, 22.81], [4.39, 0.3, 25.06], [5.82, 4.31, 24.59], [5.99, 8.06, 7.32], [4.0, 6.95, 6.68], [3.99, 5.66, 8.76], [5.99, 9.88, 8.84], [5.99, 8.46, 10.83], [3.99, 7.04, 10.81], [3.99, 5.64, 12.8], [5.99, 9.88, 12.8], [5.99, 8.47, 14.8], [3.99, 7.06, 14.8], [3.99, 5.64, 16.79], [5.99, 9.88, 16.79], [5.99, 8.47, 18.79], [3.99, 7.06, 18.79], [3.98, 5.67, 20.81], [5.97, 9.85, 20.78], [5.98, 8.43, 22.75], [3.93, 7.1, 22.85], [3.68, 5.68, 24.81], [6.21, 9.83, 24.75], [2.29, 9.18, 38.25], [3.3, 6.08, 38.26], [6.79, 7.63, 37.77], [1.23, 7.24, 37.03], [4.36, 8.01, 37.03], [5.45, 5.75, 36.42], [3.06, 6.13, 35.6], [2.53, 9.13, 35.6], [4.12, 3.87, 34.97], [1.25, 7.35, 34.32], [4.34, 7.91, 34.32], [5.45, 5.75, 33.69], [2.58, 9.18, 32.92], [3.0, 6.07, 32.92], [4.13, 3.87, 32.15], [4.36, 7.96, 31.51], [1.22, 7.26, 31.47], [5.46, 5.75, 30.81], [2.6, 9.24, 30.21], [2.99, 5.99, 30.17], [6.8, 7.62, 29.53], [1.28, 7.29, 28.75], [4.32, 7.91, 28.82], [5.47, 5.75, 27.94], [3.1, 6.11, 27.19], [2.58, 9.27, 27.5], [4.06, 3.87, 26.77], [4.95, 1.65, 38.25], [5.97, 9.84, 38.26], [1.46, 0.1, 37.77], [3.89, 11.01, 37.03], [7.03, 0.49, 37.03], [8.12, 9.51, 36.42], [5.72, 9.9, 35.6], [5.19, 1.6, 35.6], [6.78, 7.63, 34.97], [3.91, 11.11, 34.32], [7.0, 0.38, 34.32], [8.12, 9.51, 33.69], [5.25, 1.66, 32.92], [5.66, 9.83, 32.92], [6.78, 7.62, 32.17], [7.02, 0.47, 31.48], [3.88, 11.04, 31.5], [8.11, 9.51, 30.85], [5.26, 1.73, 30.15], [5.64, 9.76, 30.23], [1.44, 0.11, 29.59], [3.92, 11.09, 28.83], [6.98, 0.39, 28.8], [0.14, 9.5, 28.01], [5.64, 9.73, 27.57], [5.1, 1.54, 27.09], [6.8, 7.68, 26.83], [7.61, 5.41, 38.25], [0.64, 2.32, 38.26], [4.13, 3.86, 37.77], [6.55, 3.48, 37.03], [1.7, 4.25, 37.03], [2.79, 1.98, 36.42], [0.4, 2.37, 35.6], [7.85, 5.36, 35.6], [1.46, 0.1, 34.97], [6.57, 3.59, 34.32], [1.68, 4.14, 34.32], [2.79, 1.98, 33.69], [7.91, 5.42, 32.92], [0.34, 2.31, 32.92], [1.46, 0.11, 32.18], [1.7, 4.21, 31.46], [6.55, 3.5, 31.45], [2.8, 1.98, 30.84], [7.91, 5.46, 30.16], [0.34, 2.27, 30.12], [4.15, 3.86, 29.49], [6.6, 3.51, 28.67], [1.68, 4.23, 28.72], [2.8, 1.99, 28.01], [-0.08, 2.04, 26.99], [7.95, 5.54, 27.24], [1.44, 0.15, 26.93]], "largest_force_eV_per_A": 0.076}, "run_times": ["structure search with the learned potential PET-MAD and D3 (161 atoms): 319 s on 16 vCPUs (AMD EPYC).", "r²SCAN+rVV10 potentials and edges of a bulk crystal in our DFT code (2 atoms): 4 s on 16 vCPUs (AMD EPYC).", "HSE06 band edges of a bulk crystal in our DFT code (2 atoms): 6 s on 16 vCPUs (Intel Xeon).", "r²SCAN+rVV10 relaxation of a slab in our DFT code, 5 runs (80 to 161 atoms): 37 to 706 s each on 16 vCPUs (AMD EPYC, Intel Xeon).", "r²SCAN+rVV10 single point of a slab in our DFT code, 5 runs (80 to 161 atoms): 50 to 460 s each on 16 vCPUs (Intel Xeon)."]}